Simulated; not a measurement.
{"formula": "SrGe2O5", "space_group": "C2/c", "property": "effective masses", "method": {"name": "r²SCAN without spin–orbit coupling or phonons, as the bare bands' conductivity masses, averaged over each edge's carriers at 300 K", "program": "The DFT code and BoltzTraP2 26.3.1"}, "notes": ["A carrier's mass is the harmonic mean over directions.", "The distance to the next band is the least at one k-point, among the states within 0.1 eV of the edge.", "Coordinates of k are in the reciprocal axes of the conventional cell.", "The remaining notes are on the crystal's structure and ground state.", "The gap in r²SCAN is typically 20 to 30% too narrow, by our tests."], "caution": "Some of these results are doubtful; see the notes after them.", "structure": {"cell": {"a": 6.701, "b": 8.995, "c": 6.922, "beta": 112.65}, "sites": [["Sr", "4e", 0, 0.3352, 0.25], ["Ge", "4a", 0, 0, 0], ["Ge", "4e", 0, 0.6918, 0.25], ["O", "4e", 0, 0.063, 0.25], ["O", "8f", 0.1008, 0.1963, 0.6], ["O", "8f", 0.1956, 0.4279, 0.9249]], "relaxed_in": "r²SCAN", "starting_structure": "a guess, made by putting other elements into another crystal's structure, and relaxing or resizing it with learned potentials"}, "values": {"electron_mass_mₑ": 0.36, "electron_masses_by_direction_mₑ": {"at 7° from the normal to the ab plane": 0.34, "along b": 0.35, "at 7° from a": 0.38}, "electron_density_of_states_mass_mₑ": 0.35, "effective_density_of_conduction_states_at_300_K_per_cm3": 5.2e+18, "conduction_bottom_at": "Γ", "distance_to_the_next_conduction_band_eV": 2.43, "hole_mass_mₑ": 3.5, "hole_masses_by_direction_mₑ": {"at 2° from c": 2.2, "at 2° from the normal to the bc plane": 3.4, "along b": 8.9}, "hole_density_of_states_mass_mₑ": 5.9, "effective_density_of_valence_states_at_300_K_per_cm3": 3.6e+20, "valence_top_at": "near k = (0.33, 0.01, −0.16)", "distance_to_the_next_valence_band_eV": 0.12}, "ground_state": {"method": "r²SCAN", "program": "dft", "energy_above_hull_meV_per_atom": 11, "magnetic_order": "none"}, "notes_on_the_results": {"on_the_method": {"known_error": "We have no test on bands as narrow as its holes', whose masses depend strongly on the functional, and whose real carriers often hop as small polarons, while in our tests the electrons' masses of 12 semiconductors were 8% off HSE06's."}}, "run_times": {"this_property": ["r²SCAN single point with band energies, 5 runs (16 atoms, 48 k-points): from 6 s (bands at 86 k-points) to 13 s (bands at 320 k-points) on 16 vCPUs (AMD EPYC), summing to 53 s.", "r²SCAN single point with band energies (16 atoms, 48 k-points, bands at 1 k-point): 5 s on 4 vCPUs (AMD EPYC).", "BoltzTraP2, band interpolation and Boltzmann transport (16 atoms, 3 bands, 531 irreducible k-points): 7 s on 4 vCPUs (AMD EPYC).", "Together these used 15 vCPU-minutes."]}}